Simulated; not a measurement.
{"what": "One Ar atom of 25 eV hits bare Si(100), with buckled dimers (p(2×2)), after adding 13.5 F per nm², along the normal, as an ion from a plasma would", "aimed_at": "a point 0.1 Å from the highest atom, which is F", "series": "Other records change one of the energy, the projectile, the angle, the aim and the surface.", "method": "Born–Oppenheimer dynamics on r²SCAN forces from plane-wave PAW DFT in VASP, at a cutoff of 400 eV, with the PAW files Si_GW, H_GW, F_GW_new and Ar_GW, the Γ point, Gaussian smearing of 0.08 eV and no dipole correction. Our script moved the atoms by velocity Verlet, with a varying time step. The slab was relaxed in r²SCAN, to forces of 0.04 eV/Å, and starts at rest, with no thermal or zero-point motion. The Ar arrives as a neutral atom with 25 eV far from the surface, and stands for an ion that has been neutralised on its way in. The atoms at the slab's back are on weak springs, with friction and a mass of at least 16 daltons, so that they take up the shock as a deep solid would. Atoms over 6.1 Å to the side of the first contact have a weaker friction, which takes up what would have spread sideways, unless the projectile has touched them or they're off their sites. Spin-polarised states are tried as atoms come loose. They're also tried every 70 steps while a bond is broken. If a trial's state is lower, and the atom or group that gains the moment is loose, that gets the difference back as motion, having been pulled back by too high a state. Otherwise the difference is lost. Whatever comes clear of the slab is taken out of the cell, and its energy is corrected for the rest of its way by calculating it and the slab apart. The run ends 60 fs after the last atom had 1 eV or was on its way out, or at a limit of time or steps. It goes on for up to 510 fs after the hardest collision while a halogen, or a projectile heavier than He, is driven in and most of the energy is potential, since it may then rebound. If a bond has changed, an atom other than H is over 2 Å from its place, or the slab has gained or lost an atom, it's then relaxed with its back held, which is a sudden quench.", "surface": "The slab was cut from the bulk crystal, with 7 atomic layers and an H-capped back. The lowest 2 layers and their H are held. The p(2×2) buckling stands in for the real face's closely related c(4×2). The modified layer is the lowest of 15,369 structures that a search on learned potentials tried, of which r²SCAN+rVV10 in our DFT code relaxed and ranked the best. It needn't be the form that a plasma leaves. For this impact it was repeated sideways, to 2 times the area. The cell is Si₁₁₂F₃₂H₃₂, over 236 Å², and 10.9 Å thick. Here only 64 atoms count as its back, and the rest are free. Before the impact, as judged by distance, 32 of the cell's 32 F atoms are already bonded to the host (as 4 SiF, 8 SiF₂ and 4 SiF₃).", "known_errors": "This is one trajectory, and no yield or mean. The first collision changes smoothly with the aim and the energy, but what leaves and what damage stays can change wholly with a shift of a few tenths of an Å, as a real surface's vibrations would bring. The surface is undamaged, where one under a plasma is soon disordered. The electrons stay in their ground state, so an ion's neutralisation energy and any heating of the electrons are left out. Along the part of its path that lies no more than 1 Å outside the slab, Lindhard and Scharff's formula puts the projectile's loss to them at 0.3 eV (1% of its energy), which is only a rough guide for so slow an atom. The usual cells' sizes and frictions were tested with the learned potential NEP89 and a ZBL repulsion, on 780 impacts of Ar at 25 to 75 eV on 13 surfaces, against cells of about 800 to 1,500 atoms, which for the amorphous ones were wider but no deeper. The projectile's fate was the same in 97%, and the energy that it kept differed by a mean 0.4% of the impact's. Where either cell lost an atom off its top, both lost as many in about 70%. The counts of broken bonds differed by 28% of their mean. This sort of impact hasn't been checked against measurements.", "depths": "Depths count down from the host's top, which is the highest atom of its own elements in the slab at rest, outside any loose molecule, and are negative above that. Bonds are judged by distance.", "first_atoms_near_the_line_of_flight_in_r²SCAN": [{"atom": "F", "depth_Å": -0.98, "off_the_line_by_Å": 0.1, "bonded_to": "1 Si", "its_shortest_bond_Å": 1.6, "Bader_charge_e": -0.84}, {"atom": "Si", "depth_Å": 0.19, "off_the_line_by_Å": 1.01, "bonded_to": "3 Si and 1 F", "its_shortest_bond_Å": 1.6, "Bader_charge_e": 0.87}, {"atom": "Si", "depth_Å": 2.35, "off_the_line_by_Å": 1.19, "bonded_to": "4 Si", "its_shortest_bond_Å": 2.33}, {"atom": "Si", "depth_Å": 3.59, "off_the_line_by_Å": 0.86, "bonded_to": "4 Si", "its_shortest_bond_Å": 2.33}], "outcome_in_r²SCAN": "The Ar is reflected, and keeps 0.84 eV (3.4% of its energy). Nothing else leaves within 530 fs. The impact reaches the slab's back, so the slab wasn't relaxed.", "the_trajectory_in_r²SCAN": {"fs": 530, "steps": 226, "the_projectile's_greatest_depth_Å": -0.31, "its_closest_approaches_Å": {"F": 1.54, "Si": 2.49}, "falls_to_a_lower_electronic_state": ["0.08 eV at 278 fs"], "what_came_clear": [{"what": "Ar", "through": "the top", "clear_after_fs": 353, "kinetic_energy_far_away_eV": 0.84, "degrees_from_the_normal": 11, "turned_by_degrees": 169, "cost_of_the_rest_of_its_way_when_taken_out_eV": 0.01}], "greatest_kinetic_energy_of_one_of_the_slab's_atoms_eV": {"Si": {"in_the_trajectory": 10.03, "from_a_head-on_collision_of_two_free_atoms": 24.24}, "F": {"in_the_trajectory": 17.64, "from_a_head-on_collision_of_two_free_atoms": 21.84}}, "where_the_energy_is_at_the_end_eV": {"the_motion_of_all_that_left": 0.84, "the_motion_of_all_that_stayed": 2.44, "potential_energy": 9.3, "taken_up_by_friction": 12.74, "lost_in_changes_of_electronic_state": 0.08, "lost_by_the_total's_error": -0.41}, "some_steps": {"columns": ["fs", "the projectile's depth, Å", "its kinetic energy, eV", "its nearest atom, Å", "the slab's kinetic energy, eV", "the potential energy, eV"], "rows": [[1.2, -4.2, 25.01, "F 3.22", 0.0, -0.01], [7.1, -3.55, 24.84, "F 2.57", 0.0, 0.15], [13.1, -2.9, 22.79, "F 1.95", 0.09, 2.11], [19.9, -2.27, 10.92, "F 1.54", 4.61, 9.55], [36.5, -1.63, 1.6, "Si 2.51", 17.65, 5.83], [61.2, -1.03, 0.91, "Si 2.52", 17.03, 7.13], [97.8, -0.49, 0.51, "Si 2.56", 9.79, 13.28], [176.2, -0.56, 0.36, "F 2.76", 5.79, 14.88], [251.2, -1.74, 0.77, "F 2.94", 5.73, 12.88], [281.2, -2.33, 0.87, "F 3.11", 6.48, 11.35], [341.2, -3.54, 0.86, "Si 4.04", 3.65, 11.87], [383.2, null, null, null, 3.63, 10.82], [509.2, null, null, null, 2.62, 9.46]]}}, "the_hardest_collision": {"about": "The step with the greatest force on the projectile, before anything had left. Its potential energy counts from the slab at rest and the projectile far away, and is a single point in each method on r²SCAN's structures. ", "fs": 19.9, "depth_Å": -2.27, "nearest_atom": "F", "distance_Å": 1.54, "r²SCAN_force_eV_per_Å": 29.6, "the_projectile's_kinetic_energy_eV": 10.92, "potential_energy_eV": {"r²SCAN": 9.55, "r²SCAN+rVV10": 9.45, "PBEsol": 9.06, "RPBE": 9.82}, "the_methods'_spread": "0.76 eV, which is 3% of the impact's energy"}, "starting_structure": {"about": "36 atoms at and beneath the first contact, relaxed in r²SCAN. All places are in Cartesian Å, with x and y from the aim, and z from the host's top. The line of flight crosses x = y = 0 at z = 0.95.", "cell": [[10.872, 10.872, 0.0], [-10.872, 10.872, 0.0], [0.0, 0.0, 24.9]], "r²SCAN_gap_on_these_k-points_eV": 1.62, "atoms": ["F -0.09 -0.03 0.98", "F -3.01 -2.31 0.95", "F 2.88 2.87 0.78", "F 3.15 -0.63 0.70", "F 0.73 4.20 0.59", "F 0.62 -3.53 0.53", "F -4.97 2.04 0.50", "F -1.89 4.01 0.39", "F 3.74 -3.18 0.37", "F -5.09 -1.05 0.35", "F 5.78 -1.05 0.35", "Si 1.49 2.94 0.00", "Si 0.55 0.85 -0.19", "Si -3.69 -1.52 -0.23", "F -2.87 -0.18 -0.53", "Si 2.64 -0.28 -0.78", "F -0.92 -2.01 -0.81", "Si -2.44 4.84 -0.85", "Si 0.21 -3.15 -0.96", "F 4.55 3.63 -1.01", "Si -5.32 2.36 -1.02", "Si 4.38 0.67 -2.12", "Si -0.91 -4.82 -2.14", "Si 1.87 -2.02 -2.16", "Si -3.61 3.38 -2.23", "Si -4.09 -2.52 -2.29", "Si -0.28 1.16 -2.35", "Si 1.41 2.91 -2.37", "Si -2.17 2.04 -3.48", "Si -2.28 -3.44 -3.51", "Si 3.27 -3.35 -3.51", "Si 0.45 4.71 -3.52", "Si 0.55 -0.66 -3.59", "Si 3.17 2.01 -3.61", "Si -0.92 -2.01 -4.83", "Si 1.87 0.65 -5.00"]}, "run_times": ["r²SCAN relaxation in VASP (176 atoms): 3,871 s on 32 vCPUs (AMD EPYC).", "single points of a free atom or molecule in VASP, in several spin states (r²SCAN) (1 atoms): 32 s on 16 vCPUs (AMD EPYC).", "a leg of a r²SCAN trajectory in VASP, 7 runs (177 atoms): 5,523 to 7,489 s each on 32 vCPUs (AMD EPYC, Intel Xeon).", "single points in VASP (r²SCAN, r²SCAN+rVV10, PBEsol, RPBE), 2 runs (176 to 177 atoms): 541 to 600 s each on 32 vCPUs (AMD EPYC).", "single points of a free atom or molecule in VASP, in several spin states (r²SCAN, r²SCAN+rVV10, PBEsol, RPBE) (1 atoms): 54 s on 16 vCPUs (AMD EPYC).", "r²SCAN single point in VASP, with Bader's charges by critic2 (176 atoms): 1,008 s on 32 vCPUs (AMD EPYC)."]}